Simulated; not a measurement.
{"formula": "Pd2CuSi4", "space_group": "R-3m", "property": "plasma frequency and Fermi velocity", "method": {"name": "r²SCAN", "program": "The DFT code and BoltzTraP2 26.3.1", "known_error": "In our tests on 28 metals, its plasma frequencies missed the measured ones by 13% in the median and were mostly too high, most of all in the magnets Fe and FeSn, at 1.7 and 2.6 times the measured."}, "notes": ["BoltzTraP2 interpolated the bands from 595 irreducible k-points. The sums over the Fermi surface are at 300 K, without spin–orbit coupling. The plasma frequency is Drude's, unscreened. All electrons are taken to have one mean free path λ, which isn't calculated. Correlations that make electrons heavier are left out."], "caution": "The crystal's structure or ground state is in some doubt; see the notes after the results.", "values": {"plasma_frequency_eV": 6.3, "rms_fermi_velocity_1e5_m_per_s": 8.59, "resistivity_times_mean_free_path_1e-16_ohm_m2": 11.6, "lowest_plasma_frequency_eV": 5.45, "highest_plasma_frequency_eV": 6.69, "resistivity_times_mean_free_path_along_best_axis_1e-16_ohm_m2": 10.5, "resistivity_times_mean_free_path_along_worst_axis_1e-16_ohm_m2": 14.3}, "structure": {"cell": {"a": 3.768, "c": 25.889}, "sites": [["Pd", "6c", 0, 0, 0.0974], ["Cu", "3a", 0, 0, 0], ["Si", "6c", 0, 0, 0.1923], ["Si", "6c", 0, 0, 0.3752]], "relaxed_in": "r²SCAN", "starting_structure": "a guess, made by putting other elements into a known structure and scaling its cell"}, "ground_state": {"method": "r²SCAN", "program": "dft", "energy_above_hull_meV_per_atom": 169, "magnetic_order": "none"}, "notes_on_the_results": {"notes": ["The plasma frequency is 6.69 eV in the ab plane and 5.45 along c, with a root mean square of 6.30. On their own k-mesh, these sums have 0.31 states per eV and atom at the Fermi level.", "The resistivity times λ is 10.5 × 10⁻¹⁶ Ω m² in the ab plane and 14.3 along c, with a harmonic mean of 11.6.", "The remaining notes are on the crystal's structure and ground state.", "The crystal's relaxation moved far from the starting structure."]}, "run_times": {"this_property": ["r²SCAN single point with band energies (7 atoms, 512 k-points, bands at 88 k-points): 10 s on 4 vCPUs (AMD EPYC).", "r²SCAN single point with band energies, 4 runs (7 atoms, 512 k-points): from 8 s (bands at 256 k-points) to 11 s (bands at 595 k-points) on 16 vCPUs (AMD EPYC), summing to 37 s.", "BoltzTraP2, band interpolation and Boltzmann transport, 3 runs (7 atoms, 6 bands): from 15 s (256 irreducible k-points) to 16 s (595 irreducible k-points) on 4 vCPUs (AMD EPYC), summing to 47 s.", "Together these used 14 vCPU-minutes."]}}